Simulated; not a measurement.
{"property": "nucleation of a metal on a surface: a small cluster", "metal": "Co", "atoms": 2, "substrate": "Si₀.₅Ge₀.₅(100)-(2×1), with one H on each dimer atom", "series": ["Co clusters on Si₀.₅Ge₀.₅(100)-(2×1), with one H on each dimer atom, by the number of atoms", "Clusters of 2 atoms on Si₀.₅Ge₀.₅(100)-(2×1), with one H on each dimer atom, by the metal", "Clusters of 2 Co atoms, by the substrate"], "slab": "The slab was cut from the bulk crystal, with 7 atomic layers and an H-capped back. The lowest 2 layers and their H are held. Its cell has 80 atoms. The alloy is one random arrangement, with each layer half Ge and every dimer Si–Ge, whereas Ge gathers at a real face.", "method": "Plane-wave PAW DFT, with a dipole correction, a 2×2 k-mesh shifted off Γ and 0.03 eV of Gaussian smearing, from which the energies are extrapolated to none. r²SCAN+rVV10 (cutoff 510 eV) chose the structures. PBEsol (510 eV) and rev-vdW-DF2 (510 eV) relaxed those again wherever they give a value, with no wider search. All are on r²SCAN+rVV10's lattice. HSE06+D3(BJ) (510 eV) gives single points on r²SCAN+rVV10's structures. In the DFT code each final energy had a search for lower electronic states with collinear spins, which doesn't try every magnetic order. There is no spin–orbit, zero-point or thermal term, and no vibrations were calculated. The free atom is in each method's lowest state, which needn't be the real atom's.", "search": "The learned potentials PET-MAD-S v1.6.0 and PET-OMat-S v1.0.0 (with D3) and a third one relaxed 486 random, grown and altered starts, some of them as deep as the lone adatom, and any that split or came within 4.3 Å of its periodic image was dropped. r²SCAN+rVV10 at 450 eV on a 1×1 k-mesh shifted off Γ began to relax 14 of their low structures, and went on with 8, of which 1 had the full settings. A potential also chose some of the relaxations' steps, but every structure here ends on DFT's own forces (at most 0.06 eV/Å, or 0.08 in the other relaxed methods). The lowest cluster was relaxed from a structure that another search had found.", "definitions": "On the learned potentials most of this metal's clusters break bonds of this surface, so flat and heaped ones aren't compared. The energies are of the lowest structure that was met by relaxing clusters onto the surface, and include any reaction, so the binding against free atoms is only a lower bound. A positive binding is a gain.", "known_errors": "This method missed our own marks against measurements. In r²SCAN+rVV10, dimers' binding on metals had a median error of 47% (0.09 eV; always guessing the measured median gives 34%), too strong in 6 of 14, with the right sign in 10 of 11 changes over 0.1 eV. Lone atoms' binding, nearly all on metals, had a median error of 26% (0.53 eV; always guessing the measured median gives 15%), too strong in 21 of 26, with the right sign in 48 of 62 changes over 0.1 eV. Whether the flat cluster of six is the lower gave the observed wetting in 50 of 59 pairs, and wrongly said 'wets' in 9 and 'does not wet' in 0, while guessing that metals alone are wetted gets 50. No nitride, silica or passivated face was among these. A search of twice the effort from another seed, on 5 random pairs of this sort, ended over 0.1 eV lower for 3 of 10 structures and as much higher for 1 (by at most 0.6 eV, or 4% of that one's binding against free atoms).", "doubts": ["Some of these results are doubtful; see the notes after them."], "energies_eV": {"energy per atom over the bulk metal": {"r²SCAN+rVV10": 1.53}, "binding per atom, against free atoms": {"r²SCAN+rVV10": 3.36, "HSE06+D3(BJ)": 2.1}}, "structures_in_r²SCAN+rVV10": {"surface_cell_ang": [[11.07, 0.0], [0.0, 11.07]], "lowest": {"shape": "a line", "distances_between_neighbours_ang": [2.63], "each_atom's_nearest_in_the_slab_ang": ["Si 2.25, Si 2.33, Si 2.35, Si 2.39, Si 2.41, Ge 2.44", "Si 2.16, Si 2.29, Ge 2.37, Si 2.37, Ge 2.39, Si 2.40"], "heights_over_the_clean_slab's_highest_atom_but_H_ang": [-1.6, -1.72], "slab_bonds_parted": {"Ge–Si": 1}, "largest_move_of_a_slab_atom_but_H_ang": 0.48, "bader_charge_e": -0.5, "atoms'_Hirshfeld_moments_muB": [1.2, 0.7], "moment_of_the_cell_muB": 2.0, "highest_filled_and_lowest_empty_level_on_the_mesh_from_the_vacuum_eV": [-4.37, -3.97], "binding_within_the_cluster_lifted_off_and_frozen_eV": 1.6, "binding_of_that_frozen_cluster_to_the_slab_eV": 5.12, "distance_to_its_periodic_image_ang": 9.4, "atoms_from_its_middle_ang": ["Co -0.92 0.93 0.06", "Co 0.92 -0.93 -0.06"], "nearest_slab_atoms_ang": ["Si 0.10 -0.12 1.76", "Si 2.76 -0.01 -1.08", "Si 1.35 1.37 0.33", "Si -0.04 2.89 -0.90", "Ge 2.20 -2.20 1.49", "Si -1.41 -1.38 0.42", "Ge -0.11 -2.83 -1.09", "Si 1.28 -1.33 -2.40", "Si -1.44 1.41 -2.25", "Ge -2.96 -0.03 -0.88", "Si 4.09 -1.28 0.38", "Ge 1.20 -4.16 0.49"]}}, "states_in_HSE06+D3(BJ)": {"lowest": {"moment_of_the_cell_muB": 2.0, "highest_filled_and_lowest_empty_level_on_the_mesh_from_the_vacuum_eV": [-4.54, -3.43]}, "clean slab": {"band_edges_from_the_vacuum_on_a_2x2_mesh_through_Gamma_eV": [-5.22, -3.4]}}, "lone_adatom": {"in_r²SCAN+rVV10": {"each_atom's_nearest_in_the_slab_ang": ["Si 2.28, Si 2.35, Si 2.35, Si 2.38, Si 2.39, Ge 2.44"], "heights_over_the_clean_slab's_highest_atom_but_H_ang": [-1.8], "largest_move_of_a_slab_atom_but_H_ang": 0.1, "bader_charge_e": -0.06, "atoms'_Hirshfeld_moments_muB": [1.1], "moment_of_the_cell_muB": 1.0, "highest_filled_and_lowest_empty_level_on_the_mesh_from_the_vacuum_eV": [-4.35, -3.64]}}, "free_atom's_unpaired_electrons": {"r²SCAN+rVV10": 3.0, "PBEsol": 3.0, "rev-vdW-DF2": 3.0, "HSE06+D3(BJ)": 3.0}, "bulk_metal_cohesive_energy_eV": {"r²SCAN+rVV10": 4.89, "PBEsol": 5.82, "rev-vdW-DF2": 5.17}, "fcc_Co_over_the_hcp_that_is_the_reference_eV": {"r²SCAN+rVV10": -0.04, "PBEsol": 0.02, "rev-vdW-DF2": 0.02}, "clean_slab_in_r²SCAN+rVV10": {"band_edges_from_the_vacuum_on_a_2x2_mesh_through_Gamma_eV": [-5.02, -3.58]}, "notes_on_the_results": {"doubts": ["The lone adatom lies 1.8 Å below the slab's highest atom but H, and so in the surface or a hollow of it.", "An atom of the lowest cluster lies 1.7 Å below the slab's highest atom but H, and so in the surface or a hollow of it.", "The cluster that the energies use lies wholly beneath the slab's top layer, so they say nothing of how the metal binds to this surface or wets it.", "Where a surface reacts, a wider search often finds a lower lone adatom, and this one has had none. So no binding of a lone adatom, or against one, is given.", "No energy in PBEsol is given that would use r²SCAN+rVV10's lowest cluster of 2. ", "No energy in rev-vdW-DF2 is given that would use r²SCAN+rVV10's lowest cluster of 2. ", "On the learned potentials, bonds of the slab parted under 100% of the clusters of four that were let down on it. Such structures are many, so a lower one may well have been missed, for the lone adatom too."]}, "run_times": ["relaxations with a learned potential, and not DFT, 3 runs (81 to 82 atoms): 9 to 15 s each on one shared H100.", "search for a cluster's structures on the learned potential PET-MAD-S v1.6.0, 2 runs (81 to 82 atoms): 208 to 1,312 s each on 8 vCPUs (AMD EPYC, Intel Xeon).", "search for a cluster's structures on the learned potential PET-OMat-S v1.0.0, 2 runs (81 to 82 atoms): 211 to 384 s each on 8 vCPUs (AMD EPYC, Intel Xeon).", "r²SCAN+rVV10 points of a first look at a cluster, in the DFT code, 9 runs (81 to 82 atoms): 138 to 247 s each on 8 vCPUs (AMD EPYC 9755, Intel Xeon).", "r²SCAN+rVV10 points of a first look at a cluster (first steps chosen on PET-MAD-S v1.6.0, corrected to them), in the DFT code, 5 runs (81 to 82 atoms): 143 to 471 s each on 8 vCPUs (AMD EPYC 9755, Intel Xeon).", "r²SCAN+rVV10 points of a first look at a cluster (first steps chosen on PET-OMat-S v1.0.0, corrected to them), in the DFT code, 6 runs (81 to 82 atoms): 135 to 512 s each on 8 vCPUs (AMD EPYC 9755, Intel Xeon).", "r²SCAN+rVV10 points that relax a cluster (first steps chosen on PET-MAD-S v1.6.0, corrected to them), in the DFT code, 2 runs (82 atoms): 95 to 139 s each on 8 vCPUs (AMD EPYC).", "r²SCAN+rVV10 points that relax a cluster, in the DFT code, 5 runs (81 to 82 atoms): 65 to 619 s each on 8 vCPUs (AMD EPYC 9755, Intel Xeon).", "r²SCAN+rVV10 points that relax a cluster, with the search for lower states (first steps chosen on PET-MAD-S v1.6.0, corrected to them), in the DFT code (82 atoms): 785 s on 16 vCPUs (AMD EPYC 9755).", "search for a cluster's structures at the lone adatom's depth, on the learned potential PET-MAD-S v1.6.0, 2 runs (82 atoms): 88 to 92 s each on 16 vCPUs (AMD EPYC).", "search for a cluster's structures at the lone adatom's depth, on the learned potential PET-OMat-S v1.0.0, 2 runs (82 atoms): 44 to 85 s each on 16 vCPUs (AMD EPYC, Intel Xeon).", "r²SCAN+rVV10 points that relax a cluster (first steps chosen on PET-OMat-S v1.0.0, corrected to them), in the DFT code, 2 runs (81 to 82 atoms): 113 to 133 s each on 8 vCPUs (AMD EPYC 9755, Intel Xeon).", "r²SCAN+rVV10 points of a first look at a cluster (first steps chosen on PET-OMat-S v1.0.0, corrected to them), in the DFT code (82 atoms): 24 s on one H100.", "r²SCAN+rVV10 points that relax a cluster (first steps chosen on PET-OMat-S v1.0.0, corrected to them), in the DFT code (82 atoms): 15 s on one H100.", "PBEsol points that relax a cluster, with the search for lower states (first steps chosen on PET-MAD-S v1.6.0, corrected to them), in the DFT code (82 atoms): 431 s on 16 vCPUs (AMD EPYC 9755).", "rev-vdW-DF2 points that relax a cluster, with the search for lower states (first steps chosen on PET-MAD-S v1.6.0, corrected to them), in the DFT code (82 atoms): 566 s on 16 vCPUs (Intel Xeon 6975P-C).", "HSE06+D3(BJ) single point of a cluster on its slab, with the search for lower states, in the DFT code, 2 runs (81 to 82 atoms): 925 to 2,776 s each on 32 vCPUs (AMD EPYC 9755, Intel Xeon).", "r²SCAN+rVV10 single points of a cluster lifted off its slab, with the search for lower states, in the DFT code (2 atoms): 416 s on 8 vCPUs (AMD EPYC 9755).", "r²SCAN+rVV10 points that relax a cluster, with the search for lower states, in the DFT code (82 atoms): 44 s on one H100.", "PBEsol points that relax a cluster, with the search for lower states, in the DFT code (82 atoms): 39 s on one H100.", "rev-vdW-DF2 points that relax a cluster, with the search for lower states, in the DFT code (82 atoms): 42 s on one H100.", "HSE06+D3(BJ) single point of a cluster on its slab, with the search for lower states, in the DFT code (82 atoms): 86 s on one H100.", "r²SCAN+rVV10 single points of a cluster lifted off its slab, with the search for lower states, in the DFT code (2 atoms): 20 s on one H100.", "r²SCAN+rVV10 relaxation of a clean slab (80 atoms): 257 s on 16 vCPUs (AMD EPYC 9755).", "test of whether clusters break a slab's bonds, on the learned potential PET-MAD-S v1.6.0 (84 atoms): 201 s on 4 vCPUs (Intel Xeon).", "test of whether clusters break a slab's bonds, on the learned potential PET-OMat-S v1.0.0 (84 atoms): 170 s on 4 vCPUs (AMD EPYC).", "drawing of a cluster's random starts, 5 runs (81 to 83 atoms): 3 s each on 4 vCPUs (AMD EPYC, Intel Xeon).", "r²SCAN+rVV10 points that relax a cluster, with the search for lower states, in the DFT code (81 atoms): 797 s on 16 vCPUs (Intel Xeon).", "PBEsol relaxation of a clean slab, 2 runs (80 atoms): 65 to 124 s each on 16 vCPUs (Intel Xeon).", "PBEsol points that relax a cluster, with the search for lower states, in the DFT code (81 atoms): 354 s on 16 vCPUs (Intel Xeon).", "rev-vdW-DF2 relaxation of a clean slab, 2 runs (80 atoms): 36 to 201 s each on 16 vCPUs (AMD EPYC, AMD EPYC 9755).", "rev-vdW-DF2 points that relax a cluster, with the search for lower states, in the DFT code (81 atoms): 325 s on 16 vCPUs (AMD EPYC).", "r²SCAN+rVV10 single point of a clean slab, with the search for lower states, in the DFT code (80 atoms): 83 s on 16 vCPUs (AMD EPYC 9R45).", "r²SCAN+rVV10 states of a free atom in the DFT code (1 atoms): 152 s on 8 vCPUs (AMD EPYC).", "r²SCAN+rVV10 relaxation of a bulk metal in the DFT code, 2 runs (1 to 2 atoms): 13 to 14 s each on 8 vCPUs (AMD EPYC).", "r²SCAN+rVV10 single point of a clean slab, for its band edges, in the DFT code (80 atoms): 14 s on 32 vCPUs (AMD EPYC).", "PBEsol single point of a clean slab, with the search for lower states, in the DFT code (80 atoms): 54 s on 16 vCPUs (AMD EPYC).", "PBEsol states of a free atom in the DFT code (1 atoms): 52 s on 8 vCPUs (AMD EPYC).", "PBEsol relaxation of a bulk metal in the DFT code, 2 runs (1 to 2 atoms): 7 to 13 s each on 8 vCPUs (AMD EPYC).", "rev-vdW-DF2 single point of a clean slab, with the search for lower states, in the DFT code (80 atoms): 74 s on 16 vCPUs (AMD EPYC).", "rev-vdW-DF2 states of a free atom in the DFT code (1 atoms): 67 s on 8 vCPUs (AMD EPYC).", "rev-vdW-DF2 relaxation of a bulk metal in the DFT code, 2 runs (1 to 2 atoms): 10 to 15 s each on 8 vCPUs (AMD EPYC).", "HSE06+D3(BJ) single point of a clean slab, with the search for lower states, in the DFT code (80 atoms): 875 s on 32 vCPUs (Intel Xeon).", "HSE06+D3(BJ) states of a free atom in the DFT code (1 atoms): 136 s on 8 vCPUs (AMD EPYC).", "HSE06+D3(BJ) single point of a clean slab, for its band edges, in the DFT code (80 atoms): 74 s on 32 vCPUs (AMD EPYC 9755)."]}